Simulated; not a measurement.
{"series": "Sn clusters on bare TiN(111), ending in Ti", "what_changes": "the number of atoms", "about": "These values are gathered from the members' own records, and the series may have further members that aren't given here. A pair of members is compared in the methods that have both. The methods disagree on it if two put it in opposite orders, each by more than any stated margin, and it's otherwise too close to tell if one is within that margin. Signs are counted likewise. A percentage is null where the mean size is within the margin. Agreement between methods doesn't show that they're right.", "quantities": [{"quantity": "binding of the last atom, against a lone adatom, in eV", "methods_and_checks": ["Slab DFT in our DFT code, on the lowest flat and heaped clusters that a search with learned potentials and DFT found. Each semilocal method relaxed those, and any hybrid's or VASP's values are single points. A positive binding is a gain. One that breaks or much stretches a bond of the slab counts as reacted, and is used only where no other was found, or where most clusters react. A cluster is heaped if an atom sits on top of others, or stands over 1.2 Å above one and clearly further from the slab, so an upright one counts. Any other is called flat, and can be tilted, puckered or even three-dimensional. Either may be a saddle. This method missed our own marks against measurements. In r²SCAN+rVV10, dimers' binding on metals had a median error of 47% (0.09 eV; always guessing the measured median gives 34%), too strong in 6 of 14, with the right sign in 10 of 11 changes over 0.1 eV. Lone atoms' binding, nearly all on metals, had a median error of 26% (0.53 eV; always guessing the measured median gives 15%), too strong in 21 of 26, with the right sign in 48 of 62 changes over 0.1 eV. Whether the flat cluster of six is the lower gave the observed wetting in 50 of 59 pairs, and wrongly said 'wets' in 9 and 'does not wet' in 0, while guessing that metals alone are wetted gets 50. No nitride, silica or passivated face was among these. The search can miss a form's lowest cluster, and the slab, its mesh or a sheet's cell can be too small. A search of twice the effort from another seed, on 25 random pairs whose surface mostly stays intact, ended over 0.1 eV lower for 8 of 129 structures and as much higher for 1 (by at most 1.2 eV, or 11% of that one's binding against free atoms). It found 6 forms that the first hadn't, and missed 3. With a denser mesh (and a metal one layer thicker) or a wider sheet, the binding per atom of 12 clusters of four against free atoms moved by at most 0.09 eV (2%). Heaped less flat moved by at most 0.11 eV (10% of its mean size), but for one case whose new search missed the lowest heap, by 2.0 eV."], "members": [{"member": "2 atoms", "note": "Its own record lists doubts.", "PBEsol": 0.35, "r²SCAN+rVV10": 0.33, "RPBE": 0.25}, {"member": "3 atoms", "note": "Its heaped form is an upright chain, and not a compact mound. Its own record lists doubts.", "PBEsol": 0.27, "r²SCAN+rVV10": 0.14, "RPBE": 0.07}, {"member": "4 atoms", "note": "Its own record lists doubts.", "PBEsol": 0.32, "r²SCAN+rVV10": 0.26, "RPBE": 0.2}], "agreement": {"margin": 0.05, "all methods": {"on_each_member's_sign": {"agree": 3, "disagree": 0}, "on_each_pair's_order": {"agree": 1, "disagree": 0, "too_close_to_tell": 2}}, "r²SCAN+rVV10 against PBEsol": {"on_each_member's_sign": {"agree": 3, "disagree": 0}, "on_each_pair's_order": {"agree": 1, "disagree": 0, "too_close_to_tell": 2}, "mean_difference": -0.07, "mean_absolute_difference_as_percent_of_the_mean_size": 22.3, "mean_absolute_difference_in_changes_between_members_as_percent_of_their_mean_size": 137.5}, "RPBE against PBEsol": {"on_each_member's_sign": {"agree": 3, "disagree": 0}, "on_each_pair's_order": {"agree": 1, "disagree": 0, "too_close_to_tell": 2}, "mean_difference": -0.14, "mean_absolute_difference_as_percent_of_the_mean_size": 44.7, "mean_absolute_difference_in_changes_between_members_as_percent_of_their_mean_size": 125.0}}}]}